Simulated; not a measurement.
{"formula": "Ra2PuS6", "space_group": "P4_2/nmc", "property": "effective masses", "method": {"name": "r²SCAN+rVV10 without spin–orbit coupling or phonons, as the bare bands' conductivity masses, averaged over each edge's carriers at 300 K", "program": "The DFT code and BoltzTraP2 26.3.1", "known_error": "We have no test on magnets or on bands as narrow as its electrons', whose masses depend strongly on the functional, and whose real carriers often hop as small polarons."}, "notes": ["A carrier's mass is the harmonic mean over directions.", "The distance to the next band is the least at one k-point, among the states within 0.1 eV of the edge.", "The masses are averaged over magnetic domains.", "The moments are held in their order, which a real crystal may have lost at 300 K. Another order, even of nearly the same energy, can halve or double a heavy mass.", "Values are capped at 50 mₑ. A heavier mass is only rough, and the interpolation's noise can make it far too light.", "In reality an actinide's 5f bands are much changed by spin–orbit coupling and by correlation, which are left out, so the figures for any edge that is made of them are only a rough guide.", "The remaining notes are on the crystal's structure and ground state.", "Nearly all the compounds of Ra from which the hull is built are copies of like elements' compounds, so a missing competing phase is likelier than usual.", "A partly filled 5f shell has several states in r²SCAN, and a calculation can end in one that is up to 0.1 eV per atom above the lowest, with another gap and another ranking of the magnetic orders.", "r²SCAN puts the filled 5f levels of plutonium too high and the empty ones too low, so the real gap may be much wider than r²SCAN's.", "With spin–orbit coupling a gap in r²SCAN+rVV10 is usually too narrow, so it needn't be nearer the real one than the gap without.", "r²SCAN+rVV10 can choose the wrong magnetic order, or give one to a crystal that really has none."], "caution": "Some of these results are doubtful; see the notes after them.", "values": {"electron_mass_mₑ": 44, "electron_masses_by_direction_mₑ": {"in the ab plane": 30, "along c": "over 50"}, "electron_density_of_states_mass_mₑ": 17, "effective_density_of_conduction_states_at_300_K_per_cm3": 1.7e+21, "conduction_bottom_at": "A", "distance_to_the_next_conduction_band_of_its_spin_eV": 0.12, "hole_mass_mₑ": 2.3, "hole_masses_by_direction_mₑ": {"in the ab plane": 1.6, "along c": "over 50"}, "hole_density_of_states_mass_mₑ": 6.2, "effective_density_of_valence_states_at_300_K_per_cm3": 3.9e+20, "valence_top_at": "Γ", "distance_to_the_next_valence_band_of_its_spin_eV": 0.02}, "structure": {"origin_choice": 2, "cell": {"a": 5.511, "c": 15.95}, "sites": [["Ra", "4c", 0.75, 0.25, 0.1171], ["Pu", "2a", 0.75, 0.25, 0.75], ["S", "4d", 0.25, 0.25, 0.2302], ["S", "8g", 0.25, 0.5627, 0.4143]], "relaxed_in": "r²SCAN+rVV10", "starting_structure": "a guess, made by putting other elements into another crystal's structure, with its cell estimated from like compounds, by learned potentials and a fit to DFT's volumes"}, "ground_state": {"method": "r²SCAN+rVV10", "program": "dft", "energy_above_hull_meV_per_atom": 0, "magnetic_order": "antiferromagnetic", "kind_of_order_is_decided_in_this_method": false}, "notes_on_the_results": {"notes": ["Electrons, whose edge lies at A: 29.6 mₑ in the ab plane and 6200 along c, with a harmonic mean of 44.3. Their density-of-states mass, with all bands and valleys, is 16.6 mₑ. At the edge's own wavevector, the next band of its spin lies 0.12 eV higher. Among the states within 0.1 eV of the edge, that vertical distance is no smaller.", "Holes, whose edge lies at Γ: 1.55 mₑ in the ab plane and 88 along c, with a harmonic mean of 2.31. Their density-of-states mass, with all bands and valleys, is 6.18 mₑ. At the edge's own wavevector, the next band of its spin lies 0.33 eV lower. Among the states within 0.1 eV of the edge, that vertical distance falls to about 0.02 eV.", "HSE06 puts the conduction bottom at X, so the electrons' masses may differ from these.", "HSE06 puts the valence top at X, so the holes' masses may differ from these.", "The gap of these bands, 0.72 eV, is well under HSE06's, 1.55, so their edges may be other states than the real ones, or have other shapes.", "The remaining notes are on the crystal's structure and ground state.", "The ground state's moments on plutonium are the spins alone, without the orbital moments that spin–orbit coupling brings. The real moments on plutonium, and their order, may be quite different, or they may vanish.", "The magnetic order is undecided, since the lowest states are too close to rank with confidence.", "A distortion to a lower symmetry strains the crystal by up to 0.7% and shifts atoms by up to 0.03 Å, which is averaged out in the structure that is given."]}, "run_times": {"this_property": ["r²SCAN+rVV10 single point with band energies, 7 runs (18 atoms, 100 k-points, spin-polarised): from 2.4 min (bands at 34 k-points) to 9.3 min (bands at 320 k-points) on 16 vCPUs (Intel Xeon), summing to 38 min.", "BoltzTraP2, band interpolation and Boltzmann transport (18 atoms, 18 bands, 613 irreducible k-points): 25 s on 4 vCPUs (AMD EPYC).", "Together these used 10 vCPU-hours."]}}